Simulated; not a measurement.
{"series": "Ordered monolayers: R = butyl; bare rutile TiO₂(110); 3.49 molecules per nm²", "what_changes": "the head", "about": "These values are gathered from the members' own records, and the series may have further members that aren't given here. A pair of members is compared in the methods that have both. The methods disagree on it if two put it in opposite orders, each by more than any stated margin, and it's otherwise too close to tell if one is within that margin. Signs are counted likewise. A percentage is null where the mean size is within the margin. Agreement between methods doesn't show that they're right.", "quantities": [{"quantity": "the energy of the equation, per molecule, in eV", "methods_and_checks": ["Plane-wave PAW DFT in VASP 6.6.1, at 0 K with no vibrations. rev-vdW-DF2 relaxed the structures, and r²SCAN+rVV10, optB88-vdW and BEEF-vdW are single points on those. These calculations missed our marks against measured monolayers, as their changes of work function are off by 69 to 87%, mostly too negative, and their energies are unchecked. A second, harder search of 55 random layers found a packing over 0.1 eV lower for 3 of them, by up to 0.3 eV (16%). It moved their changes of work function, which depend strongly on the packing, by about 0.14 eV (12%) on average, and by up to 1.6 eV."], "members": [{"member": "R–COOH → RCOO* + H*", "note": "Protons moved as it relaxed. In each cell the molecules have given 1 to the face, where by the equation they give 2. The values are of the relaxed structure.", "rev-vdW-DF2": -1.9, "r²SCAN+rVV10": -2.09, "optB88-vdW": -2.15, "BEEF-vdW": -1.42}, {"member": "R–NH₂ → RNH₂*", "rev-vdW-DF2": -1.48, "r²SCAN+rVV10": -1.62, "optB88-vdW": -1.7, "BEEF-vdW": -1.0}, {"member": "R–OH → RO* + H*", "note": "Protons moved as it relaxed. In each cell the molecules have given 1 to the face, where by the equation they give 2. The values are of the relaxed structure.", "rev-vdW-DF2": -1.51, "r²SCAN+rVV10": -1.64, "optB88-vdW": -1.73, "BEEF-vdW": -1.09}, {"member": "R–PO(OH)₂ → RPO₃H* + H*", "note": "Protons moved as it relaxed. In each cell the molecules have given 1 to the face, where by the equation they give 2. The values are of the relaxed structure.", "rev-vdW-DF2": -2.59, "r²SCAN+rVV10": -2.85, "optB88-vdW": -2.87, "BEEF-vdW": -1.9}, {"member": "R–SH → RS* + H*", "note": "Protons moved as it relaxed. In each cell the molecules have given 1 to the face, where by the equation they give 2. The values are of the relaxed structure.", "rev-vdW-DF2": -1.17, "r²SCAN+rVV10": -1.28, "optB88-vdW": -1.36, "BEEF-vdW": -0.73}, {"member": "R–SO₃H → RSO₃* + H*", "rev-vdW-DF2": -2.14, "r²SCAN+rVV10": -2.41, "optB88-vdW": -2.43, "BEEF-vdW": -1.55}], "agreement": {"margin": 0.1, "all methods": {"on_each_member's_sign": {"agree": 6, "disagree": 0}, "on_each_pair's_order": {"agree": 14, "disagree": 0, "too_close_to_tell": 1}}, "r²SCAN+rVV10 against rev-vdW-DF2": {"on_each_member's_sign": {"agree": 6, "disagree": 0}, "on_each_pair's_order": {"agree": 14, "disagree": 0, "too_close_to_tell": 1}, "mean_difference": -0.183, "mean_absolute_difference_as_percent_of_the_mean_size": 10.2, "mean_absolute_difference_in_changes_between_members_as_percent_of_their_mean_size": 13.1}, "optB88-vdW against rev-vdW-DF2": {"on_each_member's_sign": {"agree": 6, "disagree": 0}, "on_each_pair's_order": {"agree": 14, "disagree": 0, "too_close_to_tell": 1}, "mean_difference": -0.242, "mean_absolute_difference_as_percent_of_the_mean_size": 13.4, "mean_absolute_difference_in_changes_between_members_as_percent_of_their_mean_size": 7.5}, "BEEF-vdW against rev-vdW-DF2": {"on_each_member's_sign": {"agree": 6, "disagree": 0}, "on_each_pair's_order": {"agree": 14, "disagree": 0, "too_close_to_tell": 1}, "mean_difference": 0.517, "mean_absolute_difference_as_percent_of_the_mean_size": 28.7, "mean_absolute_difference_in_changes_between_members_as_percent_of_their_mean_size": 19.0}}}, {"quantity": "the change of work function, in eV", "methods_and_checks": ["Plane-wave PAW DFT in VASP 6.6.1, at 0 K with no vibrations. rev-vdW-DF2 relaxed the structures, and r²SCAN+rVV10, optB88-vdW and BEEF-vdW are single points on those. These calculations missed our marks against measured monolayers, as their changes of work function are off by 69 to 87%, mostly too negative, and their energies are unchecked. A second, harder search of 55 random layers found a packing over 0.1 eV lower for 3 of them, by up to 0.3 eV (16%). It moved their changes of work function, which depend strongly on the packing, by about 0.14 eV (12%) on average, and by up to 1.6 eV."], "members": [{"member": "R–COOH → RCOO* + H*", "note": "Protons moved as it relaxed. In each cell the molecules have given 1 to the face, where by the equation they give 2. The values are of the relaxed structure.", "rev-vdW-DF2": -1.78, "r²SCAN+rVV10": -1.82, "optB88-vdW": -1.77, "BEEF-vdW": -1.7}, {"member": "R–NH₂ → RNH₂*", "rev-vdW-DF2": -2.07, "r²SCAN+rVV10": -2.1, "optB88-vdW": -2.08, "BEEF-vdW": -2.05}, {"member": "R–OH → RO* + H*", "note": "Protons moved as it relaxed. In each cell the molecules have given 1 to the face, where by the equation they give 2. The values are of the relaxed structure.", "rev-vdW-DF2": -1.63, "r²SCAN+rVV10": -1.62, "optB88-vdW": -1.63, "BEEF-vdW": -1.57}, {"member": "R–PO(OH)₂ → RPO₃H* + H*", "note": "Protons moved as it relaxed. In each cell the molecules have given 1 to the face, where by the equation they give 2. The values are of the relaxed structure.", "rev-vdW-DF2": -1.44, "r²SCAN+rVV10": -1.45, "optB88-vdW": -1.43, "BEEF-vdW": -1.38}, {"member": "R–SH → RS* + H*", "note": "Protons moved as it relaxed. In each cell the molecules have given 1 to the face, where by the equation they give 2. The values are of the relaxed structure.", "rev-vdW-DF2": -1.27, "r²SCAN+rVV10": -1.26, "optB88-vdW": -1.27, "BEEF-vdW": -1.21}, {"member": "R–SO₃H → RSO₃* + H*", "rev-vdW-DF2": -0.88, "r²SCAN+rVV10": -0.85, "optB88-vdW": -0.87, "BEEF-vdW": -0.77}], "agreement": {"margin": 0.3, "all methods": {"on_each_member's_sign": {"agree": 6, "disagree": 0}, "on_each_pair's_order": {"agree": 11, "disagree": 0, "too_close_to_tell": 4}}, "r²SCAN+rVV10 against rev-vdW-DF2": {"on_each_member's_sign": {"agree": 6, "disagree": 0}, "on_each_pair's_order": {"agree": 11, "disagree": 0, "too_close_to_tell": 4}, "mean_difference": -0.005, "mean_absolute_difference_as_percent_of_the_mean_size": 1.4, "mean_absolute_difference_in_changes_between_members_as_percent_of_their_mean_size": 6.4}, "optB88-vdW against rev-vdW-DF2": {"on_each_member's_sign": {"agree": 6, "disagree": 0}, "on_each_pair's_order": {"agree": 11, "disagree": 0, "too_close_to_tell": 4}, "mean_difference": 0.00333, "mean_absolute_difference_as_percent_of_the_mean_size": 0.4, "mean_absolute_difference_in_changes_between_members_as_percent_of_their_mean_size": 1.8}, "BEEF-vdW against rev-vdW-DF2": {"on_each_member's_sign": {"agree": 6, "disagree": 0}, "on_each_pair's_order": {"agree": 11, "disagree": 0, "too_close_to_tell": 4}, "mean_difference": 0.065, "mean_absolute_difference_as_percent_of_the_mean_size": 4.3, "mean_absolute_difference_in_changes_between_members_as_percent_of_their_mean_size": 6.6}}}]}